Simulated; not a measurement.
{"material": "amorphous Si₅₁Al₃₄Y₁₅ oxide", "family": "silicate, aluminate and oxynitride glasses", "design": {"Al": 34, "Mg": 0, "Sr": 0, "La": 0, "Y": 15, "Sc": 0, "Ta": 0, "Ti": 0, "nitrogen": 0}, "nominal_atomic_percent": {"Si": 18.51, "Al": 12.34, "Y": 5.45, "O": 63.7}, "method": "One small cell of this glass, which a learned potential quenched from the melt. r²SCAN in the DFT code relaxed the atoms without spin, in a cell whose volume the potential had set, and HSE06 was run on the result. A gap lies between a cell's highest filled and lowest empty levels at Γ, so tail and defect states count. The formation energy is from the elements' crystals and O₂ and N₂ molecules, with no correction. The quench is many orders of magnitude faster than any real melt's, and the glass has no hydrogen or pores, so a deposited film may be denser or lighter. This composition may crystallise or unmix when it is really melted.", "check_against_measurements": "None of these values has been checked against measurements.", "atoms_in_the_cell": {"Al": 10, "O": 51, "Si": 15, "Y": 4}, "shows_crystalline_order": false, "formation_energy_ev_per_atom": -3.073, "r2scan_gap_ev": 4.271, "hse06_gap_ev": 5.37, "relaxation": {"converged": true, "steps": 8, "energy_change_ev": -0.115, "largest_force_left_ev_per_angstrom": 0.032}, "structure_from_the_learned_potential": {"cubic_cell_side_angstrom": 10.318, "positions_angstrom": {"Al": [[8.078, 6.664, 1.299], [1.24, 5.048, 4.613], [9.677, 2.042, 1.098], [5.349, 9.588, 5.352], [5.045, 2.504, 8.64], [3.84, 9.723, 1.812], [3.74, 7.21, 4.276], [9.871, 0.426, 8.721], [4.751, 6.976, 1.71], [4.293, 9.737, 9.112]], "O": [[1.842, 3.517, 5.393], [1.65, 8.248, 10.306], [8.414, 7.305, 5.585], [8.002, 2.587, 0.651], [4.519, 3.238, 3.468], [8.957, 9.478, 4.173], [5.852, 3.164, 7.241], [7.658, 8.328, 8.139], [2.635, 1.541, 3.758], [9.622, 6.596, 7.811], [2.702, 0.014, 8.573], [2.306, 6.43, 8.397], [6.197, 4.559, 4.893], [7.056, 5.061, 9.872], [0.839, 8.999, 5.736], [1.264, 5.664, 0.398], [6.392, 8.539, 4.41], [4.822, 9.325, 0.421], [6.322, 7.011, 1.026], [3.243, 2.754, 8.311], [8.232, 7.304, 2.92], [4.994, 0.842, 4.724], [4.727, 0.9, 2.188], [4.713, 5.93, 3.242], [7.765, 5.069, 6.84], [5.118, 5.577, 7.19], [0.487, 3.297, 1.047], [8.935, 10.287, 6.617], [3.933, 8.486, 5.468], [2.563, 1.209, 6.335], [6.281, 10.034, 6.743], [7.677, 9.857, 1.769], [10.22, 9.019, 8.532], [6.492, 4.285, 2.127], [0.078, 0.514, 0.132], [0.68, 1.627, 8.11], [9.129, 5.267, 1.463], [1.059, 5.096, 2.936], [10.183, 5.322, 5.615], [3.773, 6.54, 0.291], [8.054, 0.496, 8.845], [2.285, 10.275, 1.41], [10.294, 9.033, 1.955], [8.81, 7.488, 10.26], [9.506, 1.193, 2.591], [5.598, 2.979, 10.27], [0.301, 1.196, 5.021], [4.413, 8.258, 8.245], [2.617, 6.12, 5.196], [5.28, 0.824, 8.94], [3.845, 8.172, 2.716]], "Si": [[1.008, 9.553, 0.813], [2.235, 6.723, 10.034], [7.885, 8.031, 4.259], [9.073, 9.981, 2.509], [1.779, 1.893, 5.079], [5.528, 4.477, 3.421], [0.358, 4.843, 1.496], [6.257, 4.559, 6.539], [4.26, 1.641, 3.568], [7.609, 9.896, 7.545], [9.157, 7.821, 8.762], [9.008, 6.029, 6.41], [10.021, 10.052, 5.414], [2.264, 1.456, 7.92], [6.887, 3.834, 0.558]], "Y": [[5.888, 6.853, 9.118], [2.395, 8.405, 7.135], [6.461, 0.772, 0.533], [3.034, 4.821, 7.073]]}}, "structure_relaxed_by_dft": {"cubic_cell_side_angstrom": 10.318, "positions_angstrom": {"Al": [[8.088, 6.653, 1.309], [1.185, 5.068, 4.605], [9.727, 2.051, 1.133], [5.371, 9.599, 5.333], [5.098, 2.469, 8.625], [3.815, 9.723, 1.805], [3.724, 7.188, 4.251], [9.878, 0.442, 8.737], [4.749, 7.001, 1.678], [4.298, 9.706, 9.122]], "O": [[1.786, 3.531, 5.397], [1.697, 8.275, 10.298], [8.369, 7.358, 5.608], [8.035, 2.569, 0.707], [4.508, 3.235, 3.466], [8.998, 9.465, 4.149], [5.932, 3.107, 7.232], [7.643, 8.359, 8.187], [2.601, 1.569, 3.755], [9.581, 6.615, 7.828], [2.734, 10.309, 8.518], [2.28, 6.435, 8.394], [6.157, 4.564, 4.9], [7.065, 5.043, 9.872], [0.839, 9.014, 5.757], [1.231, 5.719, 0.398], [6.423, 8.628, 4.331], [4.808, 9.299, 0.436], [6.328, 7.023, 1.009], [3.281, 2.734, 8.288], [8.24, 7.239, 2.952], [4.945, 0.855, 4.752], [4.709, 0.881, 2.215], [4.711, 5.93, 3.215], [7.699, 5.148, 6.857], [5.05, 5.48, 7.215], [0.525, 3.314, 1.033], [8.917, 10.262, 6.607], [3.974, 8.455, 5.445], [2.563, 1.224, 6.317], [6.262, 10.011, 6.756], [7.739, 9.856, 1.758], [10.219, 9.034, 8.542], [6.488, 4.282, 2.118], [0.064, 0.517, 0.142], [0.705, 1.624, 8.121], [9.113, 5.234, 1.448], [1.046, 5.115, 2.927], [10.137, 5.367, 5.617], [3.781, 6.531, 0.263], [8.063, 0.526, 8.832], [2.274, 10.313, 1.397], [0.009, 9.015, 1.951], [8.828, 7.493, 10.28], [9.593, 1.19, 2.613], [5.665, 2.924, 10.26], [0.284, 1.208, 5.056], [4.405, 8.228, 8.258], [2.59, 6.123, 5.201], [5.288, 0.787, 8.956], [3.805, 8.158, 2.698]], "Si": [[1.015, 9.562, 0.803], [2.235, 6.737, 10.035], [7.898, 8.055, 4.236], [9.129, 9.991, 2.5], [1.754, 1.906, 5.083], [5.525, 4.474, 3.408], [0.353, 4.852, 1.482], [6.239, 4.524, 6.541], [4.229, 1.643, 3.579], [7.601, 9.915, 7.55], [9.15, 7.846, 8.787], [8.97, 6.079, 6.421], [10.018, 10.054, 5.428], [2.284, 1.439, 7.903], [6.928, 3.813, 0.556]], "Y": [[5.909, 6.816, 9.11], [2.427, 8.391, 7.104], [6.46, 0.757, 0.561], [2.966, 4.8, 7.105]]}}, "run_times": ["a learned potential's quench at 7 K/ps in LAMMPS, 4 melts to a run, 4 runs (397 to 402 atoms): 3,735 to 4,074 s each on 4 vCPUs (AMD EPYC).", "a learned potential's quench of 6 small cells in LAMMPS (80 atoms): 255 s on 4 vCPUs (AMD EPYC).", "r²SCAN relaxation, 6 runs (77 to 80 atoms): 42 to 76 s each on 16 vCPUs (AMD EPYC, Intel Xeon).", "r²SCAN single point, 6 runs (77 to 80 atoms): 9 to 19 s each on 16 vCPUs (AMD EPYC, Intel Xeon).", "HSE06 single point, 6 runs (77 to 80 atoms): 11 to 30 s each on 16 vCPUs (AMD EPYC, Intel Xeon)."]}